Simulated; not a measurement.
{"series": "Single impacts of H at 5 eV on bare MgO(100), along the normal", "what_changes": "the aim", "about": "These values are gathered from the members' own records, and the series may have further members that aren't given here. A pair of members is compared in the methods that have both. The methods disagree on it if two put it in opposite orders, each by more than any stated margin, and it's otherwise too close to tell if one is within that margin. Signs are counted likewise. A percentage is null where the mean size is within the margin. Agreement between methods doesn't show that they're right.", "quantities": [{"quantity": "the share of its energy that the projectile takes away, in %", "methods_and_checks": ["Each value is from one trajectory of a neutral atom into a slab at rest, by Born–Oppenheimer dynamics in VASP in the functional that is named. It hasn't been checked against measurements. The periodic cells are small, which can change what leaves and the damage. Such cells were tested against much larger ones with Ar, on a learned potential. Where either cell lost an atom off its top, both lost as many in about 70%. The counts of broken bonds differed by 28% of their mean. Bonds are judged by distance."], "members": [{"member": "a point 0.1 Å from the highest Mg atom", "note": "In r²SCAN: The H is reflected, and keeps 4.37 eV (87.5% of its energy). Nothing else leaves within 79 fs. No bond is left broken or new.", "r²SCAN": 87.5}, {"member": "point 1 of an evenly scattered sequence", "note": "In r²SCAN: The H stays, and once relaxed lies 1.2 Å beneath the host's top, bonded to 1 Mg and 1 O (0.99 to 2.06 Å). Nothing leaves within 222 fs. Once relaxed, atoms of the slab that have moved by over 1 Å: none. The furthest move is 0.87 Å. Bonds between its remaining atoms that are broken: 1 Mg–O. New ones: none. Its own record lists a doubt.", "r²SCAN": 0.0}]}, {"quantity": "the projectile's greatest depth beneath the host's highest atom, in Å", "methods_and_checks": ["Each value is from one trajectory of a neutral atom into a slab at rest, by Born–Oppenheimer dynamics in VASP in the functional that is named. It hasn't been checked against measurements."], "members": [{"member": "a point 0.1 Å from the highest Mg atom", "r²SCAN": -1.02}, {"member": "point 1 of an evenly scattered sequence", "note": "Its own record lists a doubt.", "r²SCAN": 1.67}]}, {"quantity": "the greatest kinetic energy of any of the slab's atoms, in eV", "methods_and_checks": ["Each value is from one trajectory of a neutral atom into a slab at rest, by Born–Oppenheimer dynamics in VASP in the functional that is named. It hasn't been checked against measurements."], "members": [{"member": "a point 0.1 Å from the highest Mg atom", "r²SCAN": 0.61}, {"member": "point 1 of an evenly scattered sequence", "note": "Its own record lists a doubt.", "r²SCAN": 0.65}]}, {"quantity": "the potential energy at the step with the greatest force on the projectile, in eV", "methods_and_checks": ["Single points in VASP on structures from one r²SCAN trajectory for each member, counted from the slab at rest and the projectile far away. All the methods share those structures, and what an impact leaves is partly chance, so their agreement doesn't make a jump between members a trend. No such energy has been checked against a measurement."], "members": [{"member": "a point 0.1 Å from the highest Mg atom", "r²SCAN": 4.78, "r²SCAN+rVV10": 4.74, "PBEsol": 4.63, "RPBE": 4.94}, {"member": "point 1 of an evenly scattered sequence", "note": "Its own record lists a doubt.", "r²SCAN": 3.2, "r²SCAN+rVV10": 3.12, "PBEsol": 3.0, "RPBE": 3.39}], "agreement": {"margin": 0.2, "all methods": {"on_each_member's_sign": {"agree": 2, "disagree": 0}, "on_each_pair's_order": {"agree": 1, "disagree": 0}}, "r²SCAN+rVV10 against r²SCAN": {"on_each_member's_sign": {"agree": 2, "disagree": 0}, "on_each_pair's_order": {"agree": 1, "disagree": 0}, "mean_difference": -0.06, "mean_absolute_difference_as_percent_of_the_mean_size": 1.5, "mean_absolute_difference_in_changes_between_members_as_percent_of_their_mean_size": 2.5}, "PBEsol against r²SCAN": {"on_each_member's_sign": {"agree": 2, "disagree": 0}, "on_each_pair's_order": {"agree": 1, "disagree": 0}, "mean_difference": -0.175, "mean_absolute_difference_as_percent_of_the_mean_size": 4.4, "mean_absolute_difference_in_changes_between_members_as_percent_of_their_mean_size": 3.2}, "RPBE against r²SCAN": {"on_each_member's_sign": {"agree": 2, "disagree": 0}, "on_each_pair's_order": {"agree": 1, "disagree": 0}, "mean_difference": 0.175, "mean_absolute_difference_as_percent_of_the_mean_size": 4.4, "mean_absolute_difference_in_changes_between_members_as_percent_of_their_mean_size": 1.9}}}]}